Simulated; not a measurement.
{"reaction": "Mo((CH3)3CN)2(N(CH3)2)2 + CH3CH(CH3)OH → Mo(CH3CH(CH3)O)((CH3)3CN)2(N(CH3)2) + HN(CH3)2", "what": "Protolysis in the gas: the CH3CH(CH3)O of CH3CH(CH3)OH takes the place of N(CH3)2 on Mo, and that leaves with its H.", "abbreviations": {"(CH3)3CN": "tert-butylimido, bound by N", "CH3CH(CH3)O": "isopropoxide"}, "about": "One reaction of two uncharged molecules in the gas. The first is a precursor for atomic layer or chemical vapour deposition, a fragment of one or the product of its earlier exchanges, and the other a co-reactant, etchant, by-product or radical that it may meet. Such reactions run where doses overlap, and are only analogues of those on a surface. The reaction was listed by rule, so the same pair may react faster in another way, and its molecules may never have been made. Each is taken as a monomer, though some, such as BH3 and many of Al's, dimerise. Formulas show which atoms are joined, and no multiple bonds.", "method": {"program": "PySCF 2.15.1, in Gaussian basis sets with density fitting. Elements beyond Kr have scalar-relativistic core potentials, and lighter ones no relativity.", "search": "The learned potential OrbMol-v2 searched each molecule's shapes, conformers and spins. It sought the path from random guesses with the bonds half made, and by drawing the free molecules together, and followed each saddle down on both sides. Isomers of one complex are taken to interconvert freely.", "structures": "The lowest few forms of each molecule and the lowest path's saddles were relaxed in ωB97X-D3(BJ), in def2-TZVP with def2-SVP on C and H. So were that path's intermediates, and the reactants' complex and the deepest one where the potential binds them by over 34 kJ/mol, in one whole spin. That functional also gave the harmonic vibrations (by finite differences), the dipoles, the Mayer bond orders and the Hirshfeld charges, whose free atoms are spherical, spin-restricted Hartree–Fock ones.", "energies": "Single points on those structures in def2-TZVPD, with no counterpoise correction. ωB97M-V is the main method, and each molecule has the spin that is lowest in it. Open shells are unrestricted, and so is a singlet saddle, pair's complex or molecule with a partly filled d shell, where ωB97X-D3(BJ) finds that lower. Those states were tested for stability only in that functional, from which the others start. The d⁰ molecules of Cr, Ru and Os were tested too, unless a doubt says otherwise, but are taken as open shells only where all four functionals prefer that by 8 kJ/mol or more, since exact exchange favours it. Other singlet molecules are restricted and untested. r²SCAN has no exact exchange, and usually puts barriers too low. Spin–orbit coupling is left out, but for the levels of free O, OH and halogen atoms, which are from separate first-order PBE0 runs in our DFT code.", "thermal_terms": "Ideal gases at 1 bar, of rigid rotors with unscaled harmonic vibrations, each in one conformer. The entropy of modes under about 100 cm⁻¹ is damped by Grimme's formula. All the methods share these terms.", "rates": "Transition-state theory from the free reactants over each saddle, with Eckart's tunnelling. That is in series with their meeting, as hard spheres 5 Å across, and with the products' parting, by detailed balance with such a meeting (or for a single product, with its falling apart at kT/h). They're forward rates, in the limit of high pressure, with any complex in a steady state. An error of 10 kJ/mol changes one eightfold at 300 °C. The shared entropies' error can be tenfold too, and isn't in the spread."}, "known_errors": ["Against measurements on small molecules, ωB97M-V missed three of our five marks. Its reaction enthalpies are off by 7 kJ/mol on average (8%) in 27 cases with no transition metal, which passed, and by 20 (24%) in 14 with one, which missed. Its 16 rates of abstraction are off threefold on average, which passed. Its 12 other rates are off twentyfold, and their changes between like cases by 106%, which missed. The worst are its only two of transition metals: Ti(NMe2)4 with NH3 is ten million times too slow, for no known reason, and Fe(CO)4 with H2, which changes spin, 20,000 times too fast. Its 20 activation energies are off by 7 kJ/mol (42%), which missed. In that order CCSD(T), which lacks that Ti case, is off by 6%, 16%, elevenfold, eightfold and 21%. Four more cases have no calculated rate. Nearly all the rates are of silanes and germanes, and none is of Mo, W, Ru, Rh or Ir, nor of an exchange between centres, a silylation, an addition to an oxo or a transfer of O.", "In 47 random cases with a rate, most of them small, a separate search from other random starts gave one over ten times higher in 1 (2%), by 300,000 times, and over ten times lower in 2.", "DFT refines only the potential's lowest saddle for a stage, unless that fails. "], "molecules": {"Mo((CH3)3CN)2(N(CH3)2)2": {"spin": "singlet", "reacting_bonds": ["Mo–N 1.96 Å, order 0.81"], "charges_e": ["Mo +0.76"], "dipole_D": 0.44, "symmetry_number": 2}, "CH3CH(CH3)OH": {"spin": "singlet", "reacting_bonds": ["H–O 0.96 Å, order 0.98"], "dipole_D": 1.7, "symmetry_number": 1}, "Mo(CH3CH(CH3)O)((CH3)3CN)2(N(CH3)2)": {"spin": "singlet", "reacting_bonds": ["Mo–O 1.91 Å, order 0.83"], "charges_e": ["Mo +0.78"], "dipole_D": 1.77, "symmetry_number": 1}, "HN(CH3)2": {"spin": "singlet", "reacting_bonds": ["H–N 1.01 Å, order 0.98"], "dipole_D": 1.07, "symmetry_number": 1}}, "reaction_enthalpy_at_298_K_kJ_mol": {"ωB97M-V": -34.4, "PW6B95-D3(BJ)": -35.7, "PBE0-D3(BJ)": -30.7, "r²SCAN-D4": -35.8, "range": "5.1 kJ/mol, 15% of their mean size", "signs": "agree"}, "of_which_zero_point_kJ_mol": 4.1, "reaction_entropy_at_298_K_J_mol_K": -26.0, "ωB97M-V_reaction_free_energy_at_1_bar_kJ_mol": {"100 °C": -24.7, "200 °C": -22.0, "300 °C": -19.3, "400 °C": -16.5}, "paths": [{"whole_spin": "singlet", "tries": 224, "path": "The lowest found. A lower one may exist.", "stages": [{"saddle_between": "the reactants' complex and the products' complex, by descents on the potential, whose saddle is like this one", "imaginary_mode_cm-1": "441i", "enthalpy_over_the_free_reactants_at_298_K_kJ_mol": {"ωB97M-V": -1.1, "PW6B95-D3(BJ)": 4.3, "PBE0-D3(BJ)": 1.5, "r²SCAN-D4": -2.1, "range": "6.4 kJ/mol, of values near zero", "signs": "differ"}, "of_which_zero_point_kJ_mol": 0.8, "entropy_at_298_K_J_mol_K": -228.8, "parting": ["Mo–N 2.17 Å, order 0.57", "H–O 1.10 Å, order 0.65"], "forming": ["Mo–O 2.30 Å, order 0.41", "H–N 1.42 Å, order 0.27"], "charge_on_the_first_reactants_atoms_e": 0.02, "structure_Å": "Mo 0.00 0.00 0.00; C 3.14 1.35 1.91; H 2.81 2.22 1.32; H 3.73 1.71 2.77; H 3.79 0.74 1.27; C 1.93 0.53 2.39; C 1.02 1.39 3.27; H 0.70 2.29 2.73; H 0.12 0.82 3.55; H 1.54 1.70 4.19; C 2.41 -0.71 3.16; H 1.54 -1.30 3.50; H 3.02 -1.35 2.51; H 3.00 -0.42 4.04; N 1.18 0.08 1.24; C 0.36 3.73 -0.14; H 0.90 3.46 0.77; H 0.99 3.47 -1.00; H 0.18 4.82 -0.15; C -0.98 2.97 -0.22; C -1.74 3.35 -1.49; H -1.14 3.14 -2.38; H -2.00 4.43 -1.49; H -2.68 2.77 -1.56; C -1.83 3.27 1.02; H -2.79 2.74 0.97; H -2.03 4.35 1.10; H -1.31 2.94 1.94; N -0.70 1.55 -0.25; C -2.84 -0.33 1.09; H -3.64 -1.10 1.05; H -3.07 0.43 0.34; H -2.89 0.14 2.09; N -1.54 -0.93 0.84; C -1.27 -2.04 1.72; H -2.08 -2.80 1.67; H -0.33 -2.53 1.45; H -1.19 -1.71 2.78; C 2.64 0.10 -1.63; H 3.17 -0.14 -2.58; H 2.94 1.12 -1.33; H 3.00 -0.60 -0.86; N 1.20 -0.04 -1.81; C 0.73 0.76 -2.93; H 0.94 1.84 -2.78; H -0.35 0.65 -3.05; H 1.22 0.45 -3.87; C -0.28 -4.09 -2.17; H -1.09 -4.73 -2.55; H 0.39 -3.85 -3.02; H 0.30 -4.66 -1.43; C -0.83 -2.82 -1.55; H -1.49 -3.08 -0.71; C -1.64 -1.98 -2.54; H -2.50 -2.55 -2.91; H -1.02 -1.70 -3.41; H -2.01 -1.07 -2.06; O 0.24 -2.07 -0.99; H 0.76 -1.38 -1.68"}], "lowest_complexes_found": [{"what": "the products' complex", "enthalpy_over_the_free_reactants_at_298_K_kJ_mol": {"ωB97M-V": -72.1, "PW6B95-D3(BJ)": -69.9, "PBE0-D3(BJ)": -63.5, "r²SCAN-D4": -68.7, "range": "8.6 kJ/mol, 13% of their mean size", "signs": "agree"}, "entropy_at_298_K_J_mol_K": -216.5, "parting": ["Mo–N 2.54 Å, order 0.30", "H–O 2.08 Å, order 0.02"], "forming": ["Mo–O 1.96 Å, order 0.75", "H–N 1.01 Å, order 0.93"], "charge_on_the_first_reactants_atoms_e": 0.14}, {"what": "the reactants' complex", "enthalpy_over_the_free_reactants_at_298_K_kJ_mol": {"ωB97M-V": -33.8, "PW6B95-D3(BJ)": -30.6, "PBE0-D3(BJ)": -32.8, "r²SCAN-D4": -32.6, "range": "3.2 kJ/mol, 10% of their mean size", "signs": "agree"}, "entropy_at_298_K_J_mol_K": -193.2, "parting": ["Mo–N 1.98 Å, order 0.71", "H–O 0.98 Å, order 0.92"], "forming": ["Mo–O 3.77 Å, order 0.05", "H–N 1.99 Å, order 0.03"], "charge_on_the_first_reactants_atoms_e": 0.06}]}], "rates": {"°C": [100, 200, 300, 400], "log10_rate_constant_cm3_per_molecule_and_s": {"ωB97M-V": [-18.2, -18.0, -17.9, -17.8], "PW6B95-D3(BJ)": [-18.9, -18.6, -18.4, -18.2], "PBE0-D3(BJ)": [-18.5, -18.3, -18.1, -18.0], "r²SCAN-D4": [-18.0, -17.9, -17.8, -17.7], "range": [0.9, 0.7, 0.6, 0.5]}, "ωB97M-V_log10_chance_per_collision": [-8.7, -8.6, -8.5, -8.4], "ωB97M-V_limited_at_300_°C_by": "a saddle", "ωB97M-V_tunnelling_factor_at_the_highest_saddle": [1.1, 1.1, 1.0, 1.0]}, "run_times": ["search over shapes, conformers and spins, with the learned potential OrbMol-v2, 2 runs (47 to 49 atoms): 387 to 395 s each on 16 vCPUs (AMD EPYC).", "ωB97X-D3(BJ) relaxations and vibrations, and single points in four functionals, in PySCF, 2 runs (47 to 49 atoms): 9,578 to 11,955 s each on 32 vCPUs (AMD EPYC, Intel Xeon).", "search over shapes, conformers and spins, with the learned potential OrbMol-v2, 2 runs (10 to 12 atoms): 19 to 25 s each on 4 vCPUs (AMD EPYC).", "ωB97X-D3(BJ) relaxations and vibrations, and single points in four functionals, in PySCF, 2 runs (10 to 12 atoms): 95 to 201 s each on 4 vCPUs (AMD EPYC).", "search for a reaction's path, with the learned potential OrbMol-v2 (59 atoms): 7,026 s on 16 vCPUs (AMD EPYC).", "ωB97X-D3(BJ) saddle search and vibrations, and single points in four functionals, in PySCF (59 atoms): 25,489 s on 32 vCPUs (AMD EPYC).", "ωB97X-D3(BJ) relaxation of a complex, its vibrations, and single points in four functionals, in PySCF, 2 runs (59 atoms): 43,822 to 50,880 s each on 32 vCPUs (AMD EPYC, Intel Xeon).", "search for a reaction's path, with the learned potential OrbMol-v2 (59 atoms): 4,131 s on 32 vCPUs (AMD EPYC)."]}